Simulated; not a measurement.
{"formula": "CsMnS2", "space_group": "C2/m", "property": "orbital make-up of the electronic states", "method": {"name": "r²SCAN+rVV10, with Löwdin's projections of the states", "program": "our DFT code", "known_error": "In our tests on 61 crystals, our DFT code and VASP agreed within 0.05 eV on a centre and 1 point on a share nine times in ten, but another choice of orbitals often changes a share by 10 to 60% of itself, and typically moves a centre by 0.1 eV, or by 0.3 for an early metal's d and 0.7 for a metal's p."}, "notes": ["Our DFT code projects the states on free atoms' orbitals, made orthogonal by Löwdin's method, and our own script averages over energy, so counts and shares are approximate.", "A shell's centre is the mean energy of the middle 80% of its filled states, over all its element's atoms, and its marks are the means around their 10% and 90% points. Its count includes its share of the bonds, so a formally empty shell has one too.", "Energies are from the valence-band top, and states are counted down to −12 eV, or −17 for Cs 5p and S 3p. A shell may have gaps between its marks, so its centre is a mean and needn't be a level. Weight in a distant band can pull a mark far out, and the centre too.", "The shares of the highest filled and the lowest empty state are means over any states that are degenerate with them. Those within 0.3 eV can differ, since a flatter band nearby can outweigh that state.", "The rest of the states lies in shells that aren't named, such as most elements' outer s, or in no orbital, as between the atoms. Most metals' empty p shells aren't projected on, so their neighbours' counts and shares take in part of that weight.", "The empty d shell of Cs isn't projected on, so the other atoms' shares take in part of that weight.", "These states are calculated without spin–orbit coupling, which would split Cs 5p.", "The remaining notes are on the crystal's structure and ground state.", "Without a U, the gap in r²SCAN+rVV10 of a compound with moments on an open d shell can be several times too narrow.", "r²SCAN+rVV10 can choose the wrong magnetic order, or give one to a crystal that really has none."], "caution": "The crystal's structure or ground state is in some doubt; see the notes after the results.", "structure": {"cell": {"a": 12.631, "b": 5.74, "c": 7.078, "beta": 114.06}, "sites": [["Cs", "4i", 0.1717, 0, 0.6639], ["Mn", "4g", 0, 0.2524, 0], ["S", "4i", 0.1467, 0, 0.1528], ["S", "4i", 0.4686, 0, 0.7366]], "relaxed_in": "r²SCAN+rVV10", "starting_structure": "a guess, made by putting other elements into another crystal's structure, and relaxing or resizing it with learned potentials"}, "values": {"filled_shells": {"Cs 5p": {"electrons_per_atom": 6.0, "centre_eV": -8.21, "lower_mark_eV": -8.6, "upper_mark_eV": -8.0}, "Mn 3d": {"electrons_per_atom": 5.4, "centre_eV": -2.58, "lower_mark_eV": -4.1, "upper_mark_eV": -0.5}, "S 3p": {"electrons_per_atom": 4.9, "centre_eV": -2.5, "lower_mark_eV": -4.1, "upper_mark_eV": -0.6}}, "shares_within_0.3_eV_of_the_valence_band_top_percent": {"S 3p": 63, "Mn 3d": 34, "the rest": 3}, "shares_within_0.3_eV_of_the_conduction_band_bottom_percent": {"S 3p": 47, "Mn 3d": 46, "the rest": 7}, "shares_of_the_highest_filled_state_percent": {"S 3p": 70, "Mn 3d": 28, "the rest": 3}, "shares_of_the_lowest_empty_state_percent": {"Mn 3d": 48, "S 3p": 43, "the rest": 9}}, "ground_state": {"method": "r²SCAN+rVV10", "program": "our DFT code", "energy_above_hull_meV_per_atom": 41, "magnetic_order": "antiferromagnetic"}, "notes_on_the_results": {"notes": ["The highest energy at which Cs 5p holds most of the states is −7.97 eV, and the next band begins 3.15 eV above that.", "The remaining notes are on the crystal's structure and ground state.", "The crystal's relaxation began in space group Immm with 8 atoms in the primitive cell, and didn't keep that symmetry.", "Against the structure on which the magnetic orders were first compared, the lowest one's relaxation strains the crystal by up to 9.9% and shifts atoms by up to 0.38 Å."]}, "run_times": {"this_property": ["Our DFT code, r²SCAN+rVV10 single point with density of states (16 atoms, 6×6×6 k-mesh, 11×11×11 k-mesh for the density of states, spin-polarised): 15 min on 16 vCPUs (Intel Xeon)."]}}